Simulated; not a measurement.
{"material": "C2/c Cu₆Sn₅(001) on P4/mmm K₂PdCl₄(201)", "family": "metals on semiconductors and insulators", "design": {"substrate": "K2PdCl4", "film": "Cu6Sn5", "fit": 1}, "method": "One abrupt interface between two stoichiometric slabs in vacuum, at 0 K, with the film strained to the substrate. Indices are on the axes of each space group's standard setting. Each crystal was relaxed beforehand in r²SCAN+rVV10 in VASP. The learned potential PET-MAD ranked its faces and endings, and with D3 chose the arrangement, and but for magnetic metals and some other magnets set the film's thinning and inner displacements and each slab's far face, which DFT holds as they are. r²SCAN+rVV10 in our DFT code (PAW, 480 eV, dipole correction) relaxed up to 6 Å on each side of the interface, and the same atoms of each slab alone, for up to three pairs of endings. The values are those of the pair with the highest work of separation less the cost of its two cuts, which is the potential's less what the bare slabs gain in DFT. Band edges are those of the unstrained bulk crystals in HSE06, plus any spin–orbit shift from r²SCAN in VASP, lined up by the atoms' potentials in each slab's middle, and followed to the interface along any field there.", "check_against_measurements": {"summary": "The barriers were compared with published measurements on 249 pairs, whatever face was measured and with a pair's two barriers related by its measured gap, and were 0.45 eV off for electrons and 0.53 for holes (root mean square), with the largest misses on wide gaps. Their differences between two substrates under one metal beat predicting none, though for electrons only narrowly without the gaps of over 5 eV, but those between two metals on one substrate didn't: they were 0.44 eV off against 0.38, though 70% of those measured at 0.2 eV or more had the right sign. The works were compared with those of 62 pairs, mostly from liquid drops on ceramics or glass and then raised by 28% (the median by which the solid metals' calculated surface energies exceed their liquids' measured surface tensions), and were 0.76 J/m² too high on average, most of all on nitrides, SiC and diamond, and their differences were worse than predicting none (1.04 against 0.54 J/m²). The dipole is unchecked. Where two metals' barriers were calculated to differ by 0.65 eV or more, the measured difference was typically a third of that, so a ranking of metals is the calculation's, and may not hold in real contacts. The 25 electron barriers that were calculated at 0.6 eV or less, with 1.5 eV or more for holes, were 0.5 eV too low on average. About a fifth of the library was added after this comparison: most of its magnets, ordered alloys and semimetals, every crystal of over 24 atoms, and those with Pr, Nd or a noble gas. Eleven electron barriers with those metals, seven of them Cr's, were then 0.77 eV off, or 0.43 without Cr on BN, which was 2.2 eV too low. Three more were stopped unfinished.", "properties": {"electron barrier": {"bar": "missed, with an error in a change of substrate of 0.63 eV, against a bar of 0.40 and 1.31 for predicting no change", "least_change_taken_as_resolved": "0.65 eV"}, "hole barrier": {"bar": "missed, with an error in a change of substrate of 0.80 eV, against a bar of 0.40 and 1.71 for predicting no change", "least_change_taken_as_resolved": "0.8 eV"}}, "failed": {"a barrier's change between two metals on one substrate": "an error of 0.44 eV, against a bar of 0.40 and 0.38 for predicting no change", "work of separation": "an error in a change of 1.04 J/m², against a bar of 0.45 and 0.54 for predicting no change"}}, "known_limit": "Against measurements of liquid metals on crystals with a gap, this method's works of separation did worse than predicting no change. They are those of ideal, clean faces, and can be many times the measured ones, above all on diamond, SiC and nitrides.", "warnings": ["Nothing tests how far the two crystals would react in time, or whether this interface could be grown. Other faces, endings or oxygen contents can give very different values."], "caution": "Some of these results are doubtful; see the notes after them.", "substrate": {"formula": "K2PdCl4", "space_group": "P4/mmm", "lattice_lengths_A": [7.004, 7.004, 4.011], "face": "(201)", "cells_in_the_ending": 1, "outer_planes_before_relaxing": "KCl₂, Pd at 1.3 Å, K₂Cl₄ at 2.6 Å (the cut goes through a plane of K₂Cl₄, and leaves it partly filled, with KCl₂)", "on_the_relaxed_bare_face": "each element's outermost atom lies at a depth of 0.0 Å for Cl, 0.0 Å for K and 1.3 Å for Pd", "hse06_gap_eV": 3.05, "r2scan_rvv10_gap_without_spin_orbit_coupling_eV": 1.65, "spin_orbit_coupling_included": true, "bare_ionisation_energy_eV": 6.78, "bare_electron_affinity_eV": 3.73}, "film": {"formula": "Cu6Sn5", "space_group": "C2/c", "lattice_lengths_A": [10.944, 7.237, 9.824], "face": "(001)", "cells_in_the_ending": 1, "outer_planes_before_relaxing": "Cu, Sn at 0.3 Å, Cu at 0.9 Å, CuSn at 1.4 Å", "on_the_relaxed_bare_face": "each element's outermost atom lies at a depth of 0.0 Å for Sn and 0.0 Å for Cu", "note": "The lattice lengths are the unstrained crystal's, and the bare levels the strained film's.", "bare_work_function_eV": 4.41}, "fit": "2 cells of Cu₆Sn₅(001) on 1 of K₂PdCl₄(201), with [010] along [010], in 74.6 Å² and 115 atoms; the film is strained by −2.7% and −3.2% in the plane and +3.1% along its normal", "values": {"electron_barrier_eV": 0.58, "hole_barrier_eV": 2.47, "work_of_separation_J_per_m2": 0.36, "shortest_distance_across_A": 2.28, "interface_dipole_eV": 0.1}, "standard_errors": {"electron_barrier_eV": 0.2, "hole_barrier_eV": 0.2, "interface_dipole_eV": 0.2}, "definitions": {"electron_barrier_eV": "The substrate's conduction edge less the Fermi level.", "hole_barrier_eV": "The Fermi level less the substrate's valence edge.", "work_of_separation_J_per_m2": "The energy to part the interface into two relaxed slabs, with the film still strained.", "shortest_distance_across_A": "The shortest distance between an atom of the substrate and one of the film.", "interface_dipole_eV": "How far joining raises the film's levels against the substrate's, from where a common vacuum level puts them.", "standard_errors": "Rough allowances for tied endings, a field in a slab, charge in r²SCAN's bands or a semimetal's gap on the k-mesh. They aren't statistical, and leave out the method's own error."}, "search": ["the learned potential PET-MAD, with D3's dispersion, relaxed 48 placings of 3 pairs of endings, and has a work of separation of 0.53 J/m² for this one", "K₂PdCl₄ ends, before relaxing and in one cell of its face, in KCl₂, Pd at 1.3 Å, K₂Cl₄ at 2.6 Å (the cut goes through a plane of K₂Cl₄, and leaves it partly filled, with KCl₂)", "Cu₆Sn₅ ends, before relaxing and in one cell of its face, in Cu, Sn at 0.3 Å, Cu at 0.9 Å, CuSn at 1.4 Å"], "other_endings": ["in the same DFT with Cu₆Sn₅ ending in CuSn, Sn at 0.6 Å, Cu at 1.3 Å, Sn at 1.7 Å, which ranks 0.07 J/m² behind: electron barrier 0.59 eV, hole barrier 2.46 eV, dipole +0.18 eV and work of separation 0.30 J/m², with a bare work function of 4.50 eV for Cu₆Sn₅ and Cu–Cl nearest across (its joined cell's furthest atom, of Sn, moved 0.50 Å; less sure, for charge in r²SCAN's own bands)", "in the same DFT with Cu₆Sn₅ ending in Cu, CuSn at 0.9 Å, Sn at 1.3 Å, Cu at 2.1 Å, which ranks 0.08 J/m² behind: electron barrier 0.58 eV, hole barrier 2.47 eV, dipole +0.01 eV and work of separation 0.35 J/m², with a bare work function of 4.32 eV for Cu₆Sn₅ and Cu–Cl nearest across (its joined cell's furthest atom, of Cu, moved 0.53 Å; less sure, for charge in r²SCAN's own bands)"], "bonding": "shortest distance across 2.28 Å (Cu–Cl, the film's atom first); contacts within 1.17 times their covalent radii and 0.7 Å of both atoms' shortest: Cu–Cl 1.3 per nm² at 2.28 Å, Sn–Cl 1.3 per nm² at 2.69 Å, Cu–K 5.4 per nm² at 3.37–3.80 Å, Sn–K 1.3 per nm² at 3.93 Å", "structure": {"cell_A": [[7.004, 0.0, 0.0], [0.0, 10.65, 0.0], [0.0, 0.0, 48.0]], "symbols": "K Cl Cl Pd Cl Cl K K Cl Cl Pd Cl Cl K K Cl Cl Pd Cl Cl K K Cl Cl Pd Cl Cl K K Cl Cl Pd Cl Cl K K Cl Cl Pd Cl Cl K K Cl Cl Pd Cl Cl K Sn Cu Sn Cu Sn Cu Cu Sn Cu Sn Cu Sn Cu Sn Cu Sn Cu Cu Sn Cu Sn Cu Sn Cu Sn Cu Sn Cu Cu Sn Cu Sn Cu Sn Cu Sn Cu Sn Cu Cu Sn Cu Sn Cu Sn Cu Sn Cu Sn Cu Cu Sn Cu Sn Cu Sn Cu Sn Cu Sn Cu Cu Sn Cu Sn Cu", "substrate_atoms": 49, "positions_from_the_learned_potential_A": [[3.49, 8.86, 6.89], [1.61, 6.54, 6.87], [5.38, 6.55, 6.86], [7.0, 7.6, 8.11], [5.34, 8.73, 9.32], [1.64, 8.73, 9.32], [3.5, 5.93, 9.4], [7.0, 0.78, 9.67], [1.65, 3.36, 9.58], [5.35, 3.36, 9.58], [7.0, 4.45, 10.79], [5.36, 5.57, 12.0], [1.64, 5.57, 12.0], [3.5, 2.99, 12.15], [7.0, 8.27, 12.12], [1.65, 0.35, 12.25], [5.35, 0.35, 12.25], [0.0, 1.44, 13.46], [5.37, 2.51, 14.7], [1.64, 2.51, 14.7], [3.5, 10.58, 14.78], [0.0, 5.25, 14.78], [1.64, 7.99, 14.87], [5.37, 7.99, 14.87], [0.0, 9.06, 16.1], [5.37, 10.14, 17.33], [1.64, 10.14, 17.33], [3.5, 7.55, 17.42], [0.0, 2.23, 17.42], [1.64, 4.97, 17.51], [5.37, 4.97, 17.51], [0.0, 6.04, 18.74], [5.34, 7.11, 19.98], [1.65, 7.12, 19.98], [3.47, 4.53, 20.04], [6.99, 9.83, 20.04], [1.6, 1.96, 20.24], [5.36, 1.94, 20.2], [6.96, 3.02, 21.5], [5.26, 4.07, 22.72], [1.6, 4.1, 22.77], [3.52, 1.25, 22.58], [6.98, 6.75, 22.53], [1.6, 9.4, 22.85], [5.34, 9.34, 22.91], [6.97, 10.52, 24.04], [5.27, 0.96, 25.24], [1.67, 1.14, 25.08], [6.83, 3.72, 25.27], [1.19, 0.99, 41.14], [2.41, 5.22, 40.64], [3.46, 9.43, 40.68], [2.32, 2.94, 39.77], [1.35, 7.36, 39.64], [2.6, 0.7, 38.81], [1.25, 4.87, 38.36], [0.31, 10.15, 38.43], [2.59, 9.01, 37.92], [4.82, 7.74, 37.3], [2.39, 6.71, 37.02], [3.5, 0.35, 36.21], [2.39, 4.5, 35.93], [1.28, 8.67, 35.63], [2.38, 2.29, 34.85], [3.45, 6.57, 34.52], [2.22, 10.62, 33.9], [0.05, 9.47, 33.43], [4.51, 9.47, 33.43], [2.22, 8.31, 32.95], [6.95, 7.03, 32.33], [2.39, 6.0, 32.03], [1.27, 10.22, 31.21], [2.43, 3.79, 30.94], [3.49, 7.93, 30.64], [2.46, 1.55, 29.96], [1.3, 5.87, 29.54], [2.55, 9.85, 28.94], [4.79, 8.74, 28.52], [0.28, 8.5, 27.95], [2.69, 7.58, 28.04], [1.2, 0.94, 27.66], [2.59, 5.28, 27.37], [4.69, 6.31, 41.14], [5.91, 10.54, 40.64], [6.96, 4.1, 40.68], [5.83, 8.26, 39.77], [4.85, 2.03, 39.64], [6.11, 6.02, 38.81], [4.75, 10.2, 38.36], [3.81, 4.82, 38.43], [6.09, 3.68, 37.92], [1.32, 2.41, 37.3], [5.89, 1.39, 37.02], [7.0, 5.68, 36.21], [5.89, 9.83, 35.93], [4.78, 3.34, 35.63], [5.88, 7.61, 34.85], [6.95, 1.25, 34.52], [5.73, 5.3, 33.9], [3.55, 4.14, 33.43], [1.01, 4.15, 33.43], [5.72, 2.98, 32.95], [3.47, 1.69, 32.38], [5.91, 0.67, 32.02], [4.79, 4.93, 31.19], [5.9, 9.09, 30.97], [0.03, 2.65, 30.7], [5.9, 6.91, 29.86], [4.83, 0.47, 29.56], [6.07, 4.63, 28.86], [1.27, 3.44, 28.5], [3.83, 3.33, 28.42], [6.11, 2.27, 28.21], [4.95, 6.44, 27.19], [5.82, 10.59, 27.18]], "relaxed_positions_A": [[3.49, 8.86, 6.89], [1.61, 6.54, 6.87], [5.38, 6.55, 6.86], [7.0, 7.6, 8.11], [5.34, 8.73, 9.32], [1.64, 8.73, 9.32], [3.5, 5.93, 9.4], [7.0, 0.78, 9.67], [1.65, 3.36, 9.58], [5.35, 3.36, 9.58], [7.0, 4.45, 10.79], [5.36, 5.57, 12.0], [1.64, 5.57, 12.0], [3.5, 2.99, 12.15], [7.0, 8.27, 12.12], [1.65, 0.35, 12.25], [5.35, 0.35, 12.25], [0.0, 1.44, 13.46], [5.37, 2.51, 14.7], [1.64, 2.51, 14.7], [3.5, 10.58, 14.78], [0.0, 5.25, 14.78], [1.64, 7.99, 14.87], [5.37, 7.99, 14.87], [0.0, 9.06, 16.1], [5.37, 10.14, 17.33], [1.64, 10.14, 17.33], [3.5, 7.55, 17.42], [0.0, 2.23, 17.42], [1.64, 4.97, 17.51], [5.37, 4.97, 17.51], [0.0, 6.04, 18.74], [5.35, 7.11, 19.96], [1.64, 7.12, 19.97], [3.48, 4.53, 20.08], [7.0, 9.86, 20.06], [1.61, 1.98, 20.2], [5.36, 1.97, 20.16], [6.97, 3.05, 21.45], [5.28, 4.1, 22.69], [1.61, 4.11, 22.73], [3.53, 1.28, 22.57], [6.99, 6.8, 22.58], [1.63, 9.44, 22.73], [5.34, 9.4, 22.74], [6.98, 10.54, 23.91], [5.28, 0.91, 25.18], [1.66, 1.14, 25.01], [6.83, 3.64, 25.27], [1.22, 0.98, 41.18], [2.44, 5.21, 40.68], [3.49, 9.42, 40.72], [2.35, 2.93, 39.82], [1.38, 7.35, 39.69], [2.63, 0.69, 38.85], [1.28, 4.87, 38.41], [0.34, 10.14, 38.47], [2.62, 9.0, 37.97], [4.85, 7.73, 37.34], [2.42, 6.71, 37.06], [3.53, 0.35, 36.26], [2.42, 4.5, 35.97], [1.31, 8.66, 35.67], [2.41, 2.28, 34.89], [3.48, 6.57, 34.56], [2.25, 10.62, 33.95], [0.08, 9.46, 33.47], [4.54, 9.47, 33.47], [2.25, 8.3, 33.0], [6.98, 7.02, 32.38], [2.42, 6.0, 32.05], [1.25, 10.19, 31.2], [2.43, 3.79, 30.95], [3.52, 7.94, 30.66], [2.45, 1.55, 29.99], [1.29, 5.86, 29.57], [2.57, 9.86, 28.96], [4.81, 8.75, 28.53], [0.31, 8.59, 28.0], [2.67, 7.59, 28.08], [1.21, 0.95, 27.66], [2.5, 5.3, 27.36], [4.72, 6.31, 41.18], [5.94, 10.53, 40.68], [6.99, 4.1, 40.72], [5.85, 8.26, 39.82], [4.88, 2.03, 39.69], [6.14, 6.02, 38.85], [4.78, 10.19, 38.41], [3.84, 4.82, 38.47], [6.12, 3.68, 37.97], [1.34, 2.41, 37.34], [5.92, 1.38, 37.06], [7.03, 5.67, 36.26], [5.92, 9.82, 35.97], [4.81, 3.34, 35.67], [5.91, 7.61, 34.89], [6.98, 1.24, 34.56], [5.76, 5.29, 33.95], [3.58, 4.14, 33.47], [1.04, 4.14, 33.47], [5.75, 2.98, 33.0], [3.48, 1.7, 32.41], [5.93, 0.67, 32.08], [4.79, 4.88, 31.2], [5.88, 9.09, 31.03], [0.07, 2.62, 30.74], [5.91, 6.91, 29.91], [4.83, 0.47, 29.59], [6.07, 4.63, 28.86], [1.27, 3.44, 28.51], [3.81, 3.35, 28.34], [6.1, 2.28, 28.27], [4.9, 6.41, 27.27], [5.78, 10.63, 27.2]], "largest_force_eV_per_A": 0.031}, "notes_on_the_results": {"warnings": ["K₂PdCl₄'s bare levels, and so the dipole, are those of its partly filled plane, and may be far from a real surface's. So may the line-up, where the crystals hardly bond.", "The Fermi level has reached r²SCAN's own conduction band, whose carriers hold it back, so the barriers are less sure. The edges are read just behind the relaxed atoms."]}, "run_times": ["structure search with the learned potential PET-MAD and D3 (115 atoms): 293 s on 16 vCPUs (AMD EPYC).", "r²SCAN+rVV10 potentials and edges of a bulk crystal in our DFT code (7 atoms): 6 s on 16 vCPUs (Intel Xeon).", "HSE06 band edges of a bulk crystal in our DFT code (7 atoms): 6 s on 16 vCPUs (AMD EPYC).", "r²SCAN+rVV10 relaxation of a slab in our DFT code, 7 runs (49 to 115 atoms): 37 to 292 s each on 16 vCPUs (AMD EPYC).", "r²SCAN+rVV10 single point of a slab in our DFT code, 3 runs (115 atoms): 265 to 387 s each on 60 vCPUs (Intel Xeon).", "r²SCAN+rVV10 single point of a slab in our DFT code, 4 runs (49 to 66 atoms): 81 to 336 s each on 16 vCPUs (AMD EPYC, Intel Xeon)."]}